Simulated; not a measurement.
{"property": "nucleation of a metal on a surface: a small cluster, flat against heaped", "metal": "Ag", "atoms": 6, "substrate": "bare TiC(100)", "series": ["Ag clusters on bare TiC(100), by the number of atoms", "Clusters of 6 atoms on bare TiC(100), by the metal", "Clusters of 6 Ag atoms, by the substrate"], "slab": "The slab was cut from the bulk crystal, with 4 atomic layers. The lowest 2 are held at the bulk's places. Its cell has 104 atoms. ", "method": "Plane-wave PAW DFT, with a dipole correction, a 3×3 k-mesh and 0.15 eV of Gaussian smearing, from which the energies are extrapolated to none. r²SCAN+rVV10 (cutoff 450 eV) chose the structures. RPBE (420 eV) and PBEsol (420 eV) relaxed those again wherever they give a value, with no wider search. All are on r²SCAN+rVV10's lattice. In the DFT code each final energy had a search for lower electronic states with collinear spins, which doesn't try every magnetic order. There is no spin–orbit, zero-point or thermal term, and no vibrations were calculated. The free atom is in each method's lowest state, which needn't be the real atom's.", "search": "The learned potentials PET-MAD-S v1.6.0 and PET-OMat-S v1.0.0 (with D3) and a third one relaxed 490 random, grown and altered starts, and any that split or came within 4.3 Å of its periodic image was dropped. r²SCAN+rVV10 at 450 eV on a 2×2 k-mesh shifted off Γ began to relax 22 of their low structures, and went on with 8, of which 4 had the full settings. A potential also chose some of the relaxations' steps, but every structure here ends on DFT's own forces (at most 0.06 eV/Å, or 0.08 in the other relaxed methods).", "definitions": "A cluster is heaped if an atom sits on top of others, or stands over 1.2 Å above one and clearly further from the slab, so an upright one counts. Any other is called flat, and can be tilted, puckered or even three-dimensional. Either may be a saddle. One under which a bond of the slab has parted counts apart, as reacted. Reactions, alloying and defects weren't searched for. But for their difference, the energies are of the lower of flat and heaped, and a positive binding is a gain.", "known_errors": "This method missed our own marks against measurements. In r²SCAN+rVV10, dimers' binding on metals had a median error of 47% (0.09 eV; always guessing the measured median gives 34%), too strong in 6 of 14, with the right sign in 10 of 11 changes over 0.1 eV. Lone atoms' binding, nearly all on metals, had a median error of 26% (0.53 eV; always guessing the measured median gives 15%), too strong in 21 of 26, with the right sign in 48 of 62 changes over 0.1 eV. Whether the flat cluster of six is the lower gave the observed wetting in 50 of 59 pairs, and wrongly said 'wets' in 9 and 'does not wet' in 0, while guessing that metals alone are wetted gets 50. No nitride, silica or passivated face was among these. A search of twice the effort from another seed, on 25 random pairs of this sort, ended over 0.1 eV lower for 8 of 129 structures and as much higher for 1 (by at most 1.2 eV, or 11% of that one's binding against free atoms). It found 6 forms that the first hadn't, and missed 3. With a denser mesh (and a metal one layer thicker) or a wider sheet, the binding per atom of 12 clusters of four against free atoms moved by at most 0.09 eV (2%). Heaped less flat moved by at most 0.11 eV (10% of its mean size), but for one case whose new search missed the lowest heap, by 2.0 eV.", "energies_eV": {"heaped less flat, for the whole cluster (positive if flat is lower)": {"r²SCAN+rVV10": -0.23, "RPBE": -0.47, "PBEsol": -0.19}, "binding per atom, against lone adatoms": {"r²SCAN+rVV10": 0.65, "RPBE": 0.53, "PBEsol": 0.66}, "binding of the last atom, against a lone adatom": {"r²SCAN+rVV10": 0.95, "RPBE": 0.76, "PBEsol": 0.91}, "energy per atom over the bulk metal": {"r²SCAN+rVV10": 0.7, "RPBE": 0.47, "PBEsol": 0.62}, "binding per atom, against free atoms": {"r²SCAN+rVV10": 2.47, "RPBE": 1.55, "PBEsol": 2.47}, "binding against two clusters, of 4 and 2 atoms": {"r²SCAN+rVV10": 1.25, "RPBE": 0.88, "PBEsol": 1.28}, "binding against two clusters, of 3 and 3 atoms": {"r²SCAN+rVV10": 0.99, "RPBE": 0.15, "PBEsol": 0.98}}, "agreement_on_the_sign": {"heaped less flat, for the whole cluster (positive if flat is lower)": "all 3 methods agree", "binding per atom, against lone adatoms": "all 3 methods agree"}, "structures_in_r²SCAN+rVV10": {"surface_cell_ang": [[11.02, 0.0], [0.0, 11.02]], "flat": {"shape": "planar", "raised_atoms": 0, "distances_between_neighbours_ang": [2.65, 2.69, 2.69, 2.72, 2.72, 2.75, 2.75], "each_atom's_nearest_in_the_slab_ang": ["C 2.20", "C 2.25", "C 2.25", "C 2.25", "C 2.20", "C 2.25"], "heights_over_the_clean_slab's_highest_atom_but_H_ang": [2.17, 2.23, 2.2, 2.23, 2.17, 2.2], "largest_move_of_a_slab_atom_but_H_ang": 0.05, "bader_charge_e": 0.12, "atoms'_Hirshfeld_moments_muB": [0.0, 0.0, 0.0, 0.0, 0.0, 0.0], "moment_of_the_cell_muB": 0.0, "work_function_eV": 4.06, "binding_within_the_cluster_lifted_off_and_frozen_eV": 7.94, "binding_of_that_frozen_cluster_to_the_slab_eV": 6.67, "distance_to_its_periodic_image_ang": 4.8, "atoms_from_its_middle_ang": ["Ag 0.38 3.15 -0.03", "Ag 1.03 -0.83 0.03", "Ag 2.51 1.49 0.00", "Ag -1.04 0.83 0.03", "Ag -0.38 -3.15 -0.03", "Ag -2.51 -1.49 0.00"], "nearest_slab_atoms_ang": ["C -0.42 -3.43 -2.21", "C 0.42 3.43 -2.21", "C -1.30 0.87 -2.20", "C 1.30 -0.87 -2.20", "C -3.00 -1.71 -2.19", "C 3.01 1.71 -2.19", "Ti -0.85 -1.29 -2.29", "Ti 0.85 1.29 -2.29", "Ti 1.73 -2.99 -2.32", "Ti -1.73 2.99 -2.32", "Ti 3.42 -0.44 -2.31", "Ti -3.42 0.44 -2.31", "Ti -2.57 -3.85 -2.32", "Ti 2.57 3.85 -2.32", "Ti 0.00 -5.51 -2.33"]}, "heaped": {"shape": "three-dimensional", "raised_atoms": 1, "distances_between_neighbours_ang": [2.71, 2.72, 2.73, 2.73, 2.76, 2.76, 2.77, 2.84, 2.91, 3.03], "each_atom's_nearest_in_the_slab_ang": ["C 2.20", "C 2.25", "Ti 4.19", "C 2.20", "C 2.41, Ti 2.69", "C 2.19"], "heights_over_the_clean_slab's_highest_atom_but_H_ang": [2.17, 2.21, 4.05, 2.17, 2.26, 2.17], "largest_move_of_a_slab_atom_but_H_ang": 0.06, "bader_charge_e": 0.18, "atoms'_Hirshfeld_moments_muB": [0.0, 0.0, 0.0, 0.0, 0.0, 0.0], "moment_of_the_cell_muB": 0.0, "work_function_eV": 3.81, "binding_within_the_cluster_lifted_off_and_frozen_eV": 8.39, "binding_of_that_frozen_cluster_to_the_slab_eV": 6.44, "distance_to_its_periodic_image_ang": 6.6, "atoms_from_its_middle_ang": ["Ag -2.42 -0.81 -0.33", "Ag -0.57 1.59 -0.30", "Ag -0.47 -0.48 1.54", "Ag 1.47 -0.21 -0.33", "Ag 2.22 2.39 -0.24", "Ag -0.22 -2.48 -0.34"], "nearest_slab_atoms_ang": ["C -0.24 -2.78 -2.50", "C 1.48 -0.23 -2.53", "C -2.81 -1.05 -2.49", "C -1.10 1.51 -2.48", "C 3.17 2.37 -2.46", "Ti 1.04 1.95 -2.62", "Ti -0.66 -0.63 -2.63", "Ti -3.23 1.10 -2.61", "Ti 1.91 -2.34 -2.62", "Ti 3.61 0.22 -2.61", "Ti 2.74 4.49 -2.62", "Ti -2.38 -3.20 -2.62", "Ti -1.52 3.64 -2.61", "C 0.61 4.06 -2.51", "Ti 0.19 -4.88 -2.62"]}}, "lone_adatom": {"binding_against_the_free_atom_eV": {"r²SCAN+rVV10": 1.82, "RPBE": 1.02, "PBEsol": 1.82}, "in_r²SCAN+rVV10": {"each_atom's_nearest_in_the_slab_ang": ["C 2.09"], "heights_over_the_clean_slab's_highest_atom_but_H_ang": [2.11], "largest_move_of_a_slab_atom_but_H_ang": 0.03, "bader_charge_e": 0.19, "atoms'_Hirshfeld_moments_muB": [0.0], "moment_of_the_cell_muB": 0.0, "work_function_eV": 3.76}}, "free_atom's_unpaired_electrons": {"r²SCAN+rVV10": 1.0, "RPBE": 1.0, "PBEsol": 1.0}, "bulk_metal_cohesive_energy_eV": {"r²SCAN+rVV10": 3.17, "RPBE": 2.02, "PBEsol": 3.09}, "clean_slab_in_r²SCAN+rVV10": {"work_function_eV": 4.5}, "other_runs": "Those of the lone adatom, the clean slab and the other references are in this pair's record of two atoms, and each smaller cluster's in its own.", "run_times": ["relaxations with a learned potential, and not DFT, 5 runs (110 atoms): 1 to 17 s each on one shared H100.", "search for a cluster's structures on the learned potential PET-MAD-S v1.6.0 (110 atoms): 432 s on 8 vCPUs (AMD EPYC).", "search for a cluster's structures on the learned potential PET-OMat-S v1.0.0 (110 atoms): 349 s on 8 vCPUs (AMD EPYC).", "r²SCAN+rVV10 points of a first look at a cluster, in the DFT code, 8 runs (110 atoms): 66 to 258 s each on 8 vCPUs (AMD EPYC, AMD EPYC 9755, Intel Xeon).", "r²SCAN+rVV10 points of a first look at a cluster (first steps chosen on PET-MAD-S v1.6.0, corrected to them), in the DFT code, 7 runs (110 atoms): 75 to 263 s each on 8 vCPUs (AMD EPYC, AMD EPYC 9755, Intel Xeon).", "r²SCAN+rVV10 points of a first look at a cluster (first steps chosen on PET-OMat-S v1.0.0, corrected to them), in the DFT code, 7 runs (110 atoms): 107 to 294 s each on 8 vCPUs (AMD EPYC, AMD EPYC 9755, Intel Xeon).", "r²SCAN+rVV10 points that relax a cluster (first steps chosen on PET-MAD-S v1.6.0, corrected to them), in the DFT code, 2 runs (110 atoms): 79 to 298 s each on 8 vCPUs (AMD EPYC 9755, Intel Xeon).", "r²SCAN+rVV10 points that relax a cluster, with the search for lower states (first steps chosen on PET-OMat-S v1.0.0, corrected to them), in the DFT code, 2 runs (110 atoms): 480 to 551 s each on 32 vCPUs (AMD EPYC 9755).", "r²SCAN+rVV10 points that relax a cluster, with the search for lower states, in the DFT code, 2 runs (110 atoms): 392 to 684 s each on 32 vCPUs (Intel Xeon).", "RPBE points that relax a cluster, with the search for lower states (first steps chosen on PET-OMat-S v1.0.0, corrected to them), in the DFT code, 2 runs (110 atoms): 501 to 513 s each on 32 vCPUs (AMD EPYC, Intel Xeon).", "PBEsol points that relax a cluster, with the search for lower states (first steps chosen on PET-OMat-S v1.0.0, corrected to them), in the DFT code, 2 runs (110 atoms): 213 to 243 s each on 32 vCPUs (AMD EPYC, Intel Xeon).", "r²SCAN+rVV10 single points of a cluster lifted off its slab, with the search for lower states, in the DFT code, 2 runs (6 atoms): 49 s each on 8 vCPUs (AMD EPYC)."]}